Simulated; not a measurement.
{"property": "nucleation of a metal on a surface: a small cluster, flat against heaped", "metal": "Mo", "atoms": 6, "substrate": "bare monoclinic ZrO₂(-111)", "series": ["Mo clusters on bare monoclinic ZrO₂(-111), by the number of atoms", "Clusters of 6 atoms on bare monoclinic ZrO₂(-111), by the metal", "Clusters of 6 Mo atoms, by the substrate"], "slab": "The slab was cut from the bulk crystal, with 3 trilayers, of which the lowest is held. Its back is bare and relaxed. Its cell has 108 atoms.", "method": "Plane-wave PAW DFT, with a dipole correction, a 2×2 k-mesh and 0.03 eV of Gaussian smearing, from which the energies are extrapolated to none. r²SCAN+rVV10 (cutoff 570 eV) chose the structures. PBEsol (510 eV) and rev-vdW-DF2 (510 eV) relaxed those again wherever they give a value, with no wider search. All are on r²SCAN+rVV10's lattice. HSE06+D3(BJ) (510 eV) gives single points on r²SCAN+rVV10's structures. In the DFT code each final energy had a search for lower electronic states with collinear spins, which doesn't try every magnetic order. There is no spin–orbit, zero-point or thermal term, and no vibrations were calculated. The free atom is in each method's lowest state, which needn't be the real atom's.", "search": "The learned potentials PET-MAD-S v1.6.0 and PET-OMat-S v1.0.0 (with D3) and a third one relaxed 550 random, grown and altered starts, and any that split or came within 4.3 Å of its periodic image was dropped. r²SCAN+rVV10 at 450 eV on a 1×1 k-mesh shifted off Γ began to relax 26 of their low structures, and went on with 4, of which 2 had the full settings. A potential also chose some of the relaxations' steps, but every structure here ends on DFT's own forces (at most 0.06 eV/Å, or 0.08 in the other relaxed methods). The lone adatom was relaxed from a structure that another search had found.", "definitions": "A cluster is heaped if an atom sits on top of others, or stands over 1.2 Å above one and clearly further from the slab, so an upright one counts. Any other is called flat, and can be tilted, puckered or even three-dimensional. Either may be a saddle. One under which a bond of the slab has parted counts apart, as reacted. Reactions, alloying and defects weren't searched for. But for their difference, the energies are of the lower of flat and heaped, and a positive binding is a gain.", "known_errors": "This method missed our own marks against measurements. In r²SCAN+rVV10, dimers' binding on metals had a median error of 47% (0.09 eV; always guessing the measured median gives 34%), too strong in 6 of 14, with the right sign in 10 of 11 changes over 0.1 eV. Lone atoms' binding, nearly all on metals, had a median error of 26% (0.53 eV; always guessing the measured median gives 15%), too strong in 21 of 26, with the right sign in 48 of 62 changes over 0.1 eV. Whether the flat cluster of six is the lower gave the observed wetting in 50 of 59 pairs, and wrongly said 'wets' in 9 and 'does not wet' in 0, while guessing that metals alone are wetted gets 50. No nitride, silica or passivated face was among these. A search of twice the effort from another seed, on 25 random pairs of this sort, ended over 0.1 eV lower for 8 of 129 structures and as much higher for 1 (by at most 1.2 eV, or 11% of that one's binding against free atoms). It found 6 forms that the first hadn't, and missed 3. With a denser mesh (and a metal one layer thicker) or a wider sheet, the binding per atom of 12 clusters of four against free atoms moved by at most 0.09 eV (2%). Heaped less flat moved by at most 0.11 eV (10% of its mean size), but for one case whose new search missed the lowest heap, by 2.0 eV.", "doubts": ["Some of these results are doubtful; see the notes after them."], "energies_eV": {"heaped less flat, for the whole cluster (positive if flat is lower)": {"r²SCAN+rVV10": -1.35, "PBEsol": -1.37, "rev-vdW-DF2": -1.18, "HSE06+D3(BJ)": -0.88}, "binding per atom, against lone adatoms": {"r²SCAN+rVV10": 2.43, "PBEsol": 2.73, "rev-vdW-DF2": 2.69, "HSE06+D3(BJ)": 2.25}, "binding of the last atom, against a lone adatom": {"r²SCAN+rVV10": 3.07, "PBEsol": 3.57, "rev-vdW-DF2": 3.53}, "energy per atom over the bulk metal": {"r²SCAN+rVV10": 2.28, "PBEsol": 2.24, "rev-vdW-DF2": 2.15}, "binding per atom, against free atoms": {"r²SCAN+rVV10": 3.71, "PBEsol": 4.88, "rev-vdW-DF2": 4.6, "HSE06+D3(BJ)": 3.59}, "binding against two clusters, of 4 and 2 atoms": {"r²SCAN+rVV10": 3.08, "PBEsol": 3.27, "rev-vdW-DF2": 3.14, "HSE06+D3(BJ)": 2.65}, "binding against two clusters, of 3 and 3 atoms": {"r²SCAN+rVV10": 3.58, "PBEsol": 3.82, "rev-vdW-DF2": 3.66}}, "agreement_on_the_sign": {"heaped less flat, for the whole cluster (positive if flat is lower)": "all 4 methods agree", "binding per atom, against lone adatoms": "all 4 methods agree"}, "structures_in_r²SCAN+rVV10": {"surface_cell_ang": [[11.97, 0.0], [-4.98, 11.11]], "flat": {"shape": "planar", "raised_atoms": 0, "distances_between_neighbours_ang": [2.12, 2.23, 2.4, 2.41, 2.48, 2.55, 2.55, 2.75, 2.77], "each_atom's_nearest_in_the_slab_ang": ["O 2.18", "O 2.05", "Zr 2.71", "O 2.18", "O 2.06", "O 2.04"], "heights_over_the_clean_slab's_highest_atom_but_H_ang": [1.41, 1.22, 1.43, 1.57, 1.48, 1.82], "largest_move_of_a_slab_atom_but_H_ang": 0.41, "bader_charge_e": 0.93, "atoms'_Hirshfeld_moments_muB": [0.0, 0.0, 0.1, -0.7, 0.7, 0.0], "moment_of_the_cell_muB": 0.0, "highest_filled_and_lowest_empty_level_on_the_mesh_from_the_vacuum_eV": [-4.09, -3.4], "binding_within_the_cluster_lifted_off_and_frozen_eV": 12.91, "binding_of_that_frozen_cluster_to_the_slab_eV": 7.98, "distance_to_its_periodic_image_ang": 8.1, "atoms_from_its_middle_ang": ["Mo 0.53 2.45 -0.08", "Mo 0.56 -0.29 -0.27", "Mo -1.51 0.92 -0.06", "Mo -0.04 -2.68 0.08", "Mo -1.87 -1.60 -0.01", "Mo 2.33 1.21 0.33"], "nearest_slab_atoms_ang": ["O 3.36 0.99 -1.41", "O 0.87 -0.17 -2.29", "O -2.99 -2.65 -1.38", "O -0.03 -3.81 -1.78", "O 0.68 3.88 -1.72", "Zr -1.28 0.35 -2.70", "Zr 1.77 1.93 -2.49", "Zr 1.26 -2.21 -2.63", "O -2.52 2.16 -2.79", "O -3.32 -0.25 -2.73"]}, "heaped": {"shape": "three-dimensional", "raised_atoms": 3, "distances_between_neighbours_ang": [2.24, 2.25, 2.3, 2.36, 2.38, 2.47, 2.5, 2.74, 2.77, 2.84, 2.89, 2.92], "each_atom's_nearest_in_the_slab_ang": ["O 2.10", "O 3.82", "Zr 3.63", "O 4.58", "O 2.16, O 2.28", "O 2.23, O 2.26"], "heights_over_the_clean_slab's_highest_atom_but_H_ang": [1.24, 2.78, 2.42, 3.59, 0.83, 0.93], "largest_move_of_a_slab_atom_but_H_ang": 0.32, "bader_charge_e": 0.79, "atoms'_Hirshfeld_moments_muB": [0.0, 0.0, 0.0, 0.0, 0.0, 0.0], "moment_of_the_cell_muB": 0.0, "highest_filled_and_lowest_empty_level_on_the_mesh_from_the_vacuum_eV": [-3.65, -2.76], "binding_within_the_cluster_lifted_off_and_frozen_eV": 14.74, "binding_of_that_frozen_cluster_to_the_slab_eV": 7.5, "distance_to_its_periodic_image_ang": 9.0, "atoms_from_its_middle_ang": ["Mo 1.50 -0.72 -0.72", "Mo 0.97 1.18 0.81", "Mo -1.62 0.25 0.45", "Mo 0.09 -0.73 1.63", "Mo -0.34 1.47 -1.14", "Mo -0.60 -1.43 -1.03"], "nearest_slab_atoms_ang": ["O 2.73 -1.07 -2.40", "O -0.39 3.48 -1.91", "O -0.95 -3.46 -1.90", "O -1.33 -1.19 -3.16", "O -0.51 1.31 -3.40", "Zr 0.68 -0.47 -3.36", "Zr 0.87 2.91 -3.50", "Zr -2.54 0.63 -3.04", "Zr -2.66 -2.80 -2.91", "O -3.11 2.80 -2.48"]}}, "states_in_HSE06+D3(BJ)": {"flat": {"moment_of_the_cell_muB": 0.0, "highest_filled_and_lowest_empty_level_on_the_mesh_from_the_vacuum_eV": [-4.15, -3.06]}, "heaped": {"moment_of_the_cell_muB": 0.0, "highest_filled_and_lowest_empty_level_on_the_mesh_from_the_vacuum_eV": [-3.82, -2.43]}, "clean slab": {"band_edges_from_the_vacuum_on_a_2x2_mesh_through_Gamma_eV": [-7.54, -2.34]}, "D3's_part_of_heaped_less_flat_which_can_jump_with_coordination_eV": 0.69}, "lone_adatom": {"binding_against_the_free_atom_eV": {"r²SCAN+rVV10": 1.28, "PBEsol": 2.15, "rev-vdW-DF2": 1.92, "HSE06+D3(BJ)": 1.33}, "in_r²SCAN+rVV10": {"each_atom's_nearest_in_the_slab_ang": ["O 2.02, O 2.07"], "heights_over_the_clean_slab's_highest_atom_but_H_ang": [0.42], "largest_move_of_a_slab_atom_but_H_ang": 0.52, "bader_charge_e": 0.52, "atoms'_Hirshfeld_moments_muB": [1.8], "moment_of_the_cell_muB": 2.0, "highest_filled_and_lowest_empty_level_on_the_mesh_from_the_vacuum_eV": [-4.02, -2.95]}}, "free_atom's_unpaired_electrons": {"r²SCAN+rVV10": 6.0, "PBEsol": 6.0, "rev-vdW-DF2": 6.0, "HSE06+D3(BJ)": 6.0}, "bulk_metal_cohesive_energy_eV": {"r²SCAN+rVV10": 5.99, "PBEsol": 7.12, "rev-vdW-DF2": 6.76}, "clean_slab_in_r²SCAN+rVV10": {"band_edges_from_the_vacuum_on_a_2x2_mesh_through_Gamma_eV": [-6.85, -2.73]}, "other_runs": "Those of the lone adatom, the clean slab and the other references are in this pair's record of two atoms, and each smaller cluster's in its own.", "notes_on_the_results": {"doubts": ["With 1 Mo a reacted structure lies lower in r²SCAN+rVV10, so the intact ones that the energies use are only metastable."]}, "run_times": ["relaxations with a learned potential, and not DFT, 5 runs (114 atoms): 2 to 39 s each on one shared H100.", "search for a cluster's structures on the learned potential PET-MAD-S v1.6.0 (114 atoms): 1,897 s on 8 vCPUs (AMD EPYC).", "search for a cluster's structures on the learned potential PET-OMat-S v1.0.0 (114 atoms): 820 s on 8 vCPUs (AMD EPYC).", "r²SCAN+rVV10 points of a first look at a cluster, in the DFT code, 12 runs (114 atoms): 502 to 1,590 s each on 8 vCPUs (AMD EPYC, AMD EPYC 9755, Intel Xeon).", "r²SCAN+rVV10 points of a first look at a cluster (first steps chosen on PET-OMat-S v1.0.0, corrected to them), in the DFT code, 8 runs (114 atoms): 530 to 2,239 s each on 8 vCPUs (AMD EPYC, AMD EPYC 9755, Intel Xeon).", "r²SCAN+rVV10 points of a first look at a cluster (first steps chosen on PET-MAD-S v1.6.0, corrected to them), in the DFT code, 6 runs (114 atoms): 618 to 1,494 s each on 8 vCPUs (AMD EPYC, AMD EPYC 9755, Intel Xeon).", "r²SCAN+rVV10 points that relax a cluster, in the DFT code, 3 runs (114 atoms): 158 to 1,983 s each on 8 vCPUs (AMD EPYC 9755, Intel Xeon).", "r²SCAN+rVV10 points that relax a cluster (first steps chosen on PET-MAD-S v1.6.0, corrected to them), in the DFT code (114 atoms): 422 s on 8 vCPUs (AMD EPYC).", "r²SCAN+rVV10 points that relax a cluster, with the search for lower states, in the DFT code, 2 runs (114 atoms): 1,011 to 3,052 s each on 16 vCPUs (AMD EPYC, Intel Xeon 6975P-C).", "PBEsol points that relax a cluster, with the search for lower states, in the DFT code, 2 runs (114 atoms): 387 to 1,084 s each on 16 vCPUs (AMD EPYC, Intel Xeon).", "rev-vdW-DF2 points that relax a cluster, with the search for lower states, in the DFT code, 2 runs (114 atoms): 485 to 1,072 s each on 16 vCPUs (AMD EPYC).", "HSE06+D3(BJ) single point of a cluster on its slab, with the search for lower states, in the DFT code, 2 runs (114 atoms): 106 to 164 s each on one H100.", "r²SCAN+rVV10 single points of a cluster lifted off its slab, with the search for lower states, in the DFT code, 2 runs (6 atoms): 233 to 249 s each on 8 vCPUs (AMD EPYC)."]}